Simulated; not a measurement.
{"formula": "Hf4Ni7Ge6", "space_group": "Im-3m", "property": "Bader charges", "method": {"name": "r²SCAN, with Bader's analysis of the density", "program": "our DFT code", "known_error": "In our tests on over 100 crystals, our DFT code's and VASP's mean charges of an element differed by 0.01 e in the median, and by about 0.3 e at most, in perchlorates, where our DFT code's match a calculation with all the electrons."}, "notes": ["Sites are numbered by element in the order of the structure's list, and are given only where an element's atoms differ by 0.05 e or more.", "A Bader charge is not an oxidation state: in a salt it's usually smaller, and in an alloy it also counts how the atoms share the space.", "Our own script averages the atoms' charges, and gives any maximum of the density on a bond between two like atoms of a non-metal or metalloid to those atoms.", "Electrons between the atoms, as in an electride, count as an atom's unless the density has a maximum there.", "The values leave out spin–orbit coupling."], "caution": "The crystal's structure or ground state is in some doubt; see the notes after the results.", "values": {"mean_charges_e": {"Hf": 1.67, "Ni": -0.44, "Ge": -0.6}, "charges_of_unlike_sites_e": {"Ni1": -0.23, "Ni2": -0.48}, "mean_basin_volumes_Å3": {"Hf": 13.2, "Ni": 12.8, "Ge": 16.6}}, "structure": {"cell": {"a": 7.85}, "sites": [["Hf", "8c", 0.25, 0.25, 0.25], ["Ni", "2a", 0, 0, 0], ["Ni", "12d", 0.25, 0, 0.5], ["Ge", "12e", 0.3158, 0, 0]], "relaxed_in": "r²SCAN", "starting_structure": "a guess, made by putting other elements into another crystal's structure, and relaxing or resizing it with learned potentials"}, "ground_state": {"method": "r²SCAN", "program": "our DFT code", "energy_above_hull_meV_per_atom": 68, "magnetic_order": "ferromagnetic"}, "notes_on_the_results": {"notes": ["The remaining notes are on the crystal's structure and ground state.", "DFT often gives a metal weak moments that the real one lacks, so this one's may not be real."]}, "run_times": {"this_property": ["Our DFT code, r²SCAN single point with Bader charges (17 atoms, 8×8×8 k-mesh, spin-polarised): 30 s on 16 vCPUs (AMD EPYC)."]}}